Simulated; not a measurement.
{"material": "Pna2₁ CdP₂(100) on P4/nmm BiOF(001)", "family": "junctions of semiconductors and insulators", "design": {"substrate": "BiOF", "film": "CdP2", "fit": 1}, "method": "One abrupt interface between two stoichiometric slabs in vacuum, at 0 K, with the film strained to the substrate. Indices are on the axes of each space group's standard setting. Each crystal was relaxed beforehand in r²SCAN+rVV10 in VASP. The learned potential PET-MAD ranked its faces and endings, and with D3 chose the arrangement, and but for magnetic metals and some other magnets set the film's thinning and inner displacements and each slab's far face, which DFT holds as they are. r²SCAN+rVV10 in our DFT code (PAW, 480 eV, dipole correction) relaxed up to 6 Å on each side of the interface, and the same atoms of each slab alone, for up to three pairs of endings. The values are those of the pair with the highest work of separation less the cost of its two cuts, which is the potential's less what the bare slabs gain in DFT. Band edges are those of the unstrained bulk crystals in HSE06, plus any spin–orbit shift, lined up by the atoms' potentials in each slab's middle, and followed to the interface along any field there. The spin–orbit shifts of BiOF are HSE06's own, on that build. They're how far the whole zone's edges move, against the mean potential, when the coupling is turned on. The spin–orbit shifts of CdP₂ are from r²SCAN in VASP.", "check_against_measurements": {"summary": "The valence offsets were compared with published measurements on 103 pairs, whatever face was measured, and the conduction offsets on 40, many of them derived from measured gaps. They were 0.91 and 0.93 eV off (root mean square). Half of the valence offsets were within 0.38 eV, but 19 missed by over 1 eV, and the worst by 3.9 eV. Sorted afterwards, those with a face that is said to be made neutral by a partly filled plane, or with a warning of a field, did no better than predicting no change, and those with a gap of over 6 eV were about 1.2 eV off. The work and the dipole are unchecked. About a fifth of the library was added after this comparison: most of its magnets, ordered alloys and semimetals, every crystal of over 24 atoms, and those with Pr, Nd or a noble gas.", "properties": {"valence offset": {"bar": "missed, with a mean error in a change of 0.92 eV, against a bar of 0.35 and 1.76 for predicting no change", "least_change_taken_as_resolved": "0.95 eV"}, "conduction offset": {"bar": "missed, with a mean error in a change of 0.70 eV, against a bar of 0.35 and 1.42 for predicting no change", "least_change_taken_as_resolved": "0.95 eV"}}}, "warnings": ["Nothing tests how far the two crystals would react in time, or whether this interface could be grown. Other faces, endings or oxygen contents can give very different values."], "caution": "Some of these results are doubtful; see the notes after them.", "substrate": {"formula": "BiOF", "space_group": "P4/nmm", "lattice_lengths_A": [3.729, 3.729, 6.179], "face": "(001)", "cells_in_the_ending": 1, "outer_planes_before_relaxing": "F, Bi at 0.8 Å, O₂ at 2.1 Å", "on_the_relaxed_bare_face": "each element's outermost atom lies at a depth of 0.0 Å for F, 0.8 Å for Bi and 2.1 Å for O", "hse06_gap_eV": 4.09, "r2scan_rvv10_gap_without_spin_orbit_coupling_eV": 3.78, "spin_orbit_coupling_included": true, "bare_ionisation_energy_eV": 7.47, "bare_electron_affinity_eV": 3.38}, "film": {"formula": "CdP2", "space_group": "Pna2_1", "lattice_lengths_A": [9.919, 5.402, 5.17], "face": "(100)", "cells_in_the_ending": 1, "outer_planes_before_relaxing": "Cd, P at 0.3 Å, P₂ at 1.5 Å, P at 2.7 Å", "on_the_relaxed_bare_face": "each element's outermost atom lies at a depth of 0.0 Å for P and 0.3 Å for Cd", "note": "The lattice lengths are the unstrained crystal's, and the bare levels the strained film's.", "hse06_gap_eV": 2.1, "r2scan_rvv10_gap_without_spin_orbit_coupling_eV": 1.6, "spin_orbit_coupling_included": true, "bare_ionisation_energy_eV": 5.02, "bare_electron_affinity_eV": 2.92}, "fit": "1 cell of CdP₂(100) on 2 of BiOF(001), with [010] along [110], in 27.8 Å² and 60 atoms; the film is strained by +2.0% and −2.4% in the plane and +0.4% along its normal", "values": {"valence_offset_eV": 2.93, "conduction_offset_eV": 0.95, "work_of_separation_J_per_m2": 0.51, "shortest_distance_across_A": 2.45, "interface_dipole_eV": 0.49, "alignment": "staggered (type II), with the lower conduction edge in BiOF and the higher valence edge in CdP₂"}, "standard_errors": {}, "definitions": {"valence_offset_eV": "The film's valence edge less the substrate's.", "conduction_offset_eV": "The film's conduction edge less the substrate's.", "work_of_separation_J_per_m2": "The energy to part the interface into two relaxed slabs, with the film still strained.", "shortest_distance_across_A": "The shortest distance between an atom of the substrate and one of the film.", "interface_dipole_eV": "How far joining raises the film's levels against the substrate's, from where a common vacuum level puts them."}, "search": ["the learned potential PET-MAD, with D3's dispersion, relaxed 32 placings, and has a work of separation of 0.59 J/m² for this one", "BiOF ends, before relaxing and in one cell of its face, in F, Bi at 0.8 Å, O₂ at 2.1 Å", "CdP₂ ends, before relaxing and in one cell of its face, in Cd, P at 0.3 Å, P₂ at 1.5 Å, P at 2.7 Å"], "other_endings": [], "bonding": "shortest distance across 2.45 Å (Cd–F, the film's atom first); contacts within 1.17 times their covalent radii and 0.7 Å of both atoms' shortest: none", "structure": {"cell_A": [[3.729, 3.729, 0.0], [-3.729, 3.729, 0.0], [0.0, 0.0, 50.4]], "symbols": "F Bi O O Bi F F Bi O O Bi F F Bi O O Bi F F Bi O O Bi F F Bi O O Bi F F Bi O O Bi F Cd P P P P Cd Cd P P P P Cd Cd P P P P Cd Cd P P P P Cd", "substrate_atoms": 36, "positions_from_the_learned_potential_A": [[-1.73, 3.9, 6.91], [-0.1, 1.75, 7.73], [-0.02, 7.44, 9.04], [1.84, 1.85, 9.04], [-1.91, 3.67, 10.33], [0.05, 1.94, 11.2], [-1.86, 3.73, 13.08], [-0.0, 1.86, 13.93], [0.0, 0.0, 15.23], [1.86, 1.86, 15.23], [-1.86, 3.73, 16.53], [-0.0, 1.86, 17.38], [-1.66, 3.69, 19.33], [0.0, 1.97, 20.13], [-0.0, 7.44, 21.4], [-1.85, 5.6, 21.45], [-1.93, 3.76, 22.72], [0.04, 1.42, 23.6], [2.0, 3.9, 6.91], [-0.1, 5.47, 7.73], [-0.02, 3.71, 9.04], [1.84, 5.58, 9.04], [1.82, 3.67, 10.33], [0.05, 5.67, 11.2], [1.86, 3.73, 13.08], [-0.0, 5.59, 13.93], [-0.0, 3.73, 15.23], [1.86, 5.59, 15.23], [1.86, 3.73, 16.53], [-0.0, 5.59, 17.38], [1.66, 3.69, 19.31], [0.01, 5.53, 20.13], [0.01, 3.74, 21.47], [1.87, 5.59, 21.46], [1.95, 3.75, 22.73], [-0.01, 6.0, 23.78], [0.41, 3.08, 43.24], [2.94, 3.14, 43.49], [-0.68, 1.12, 42.15], [-0.53, 5.15, 42.11], [1.29, 5.44, 40.95], [-2.44, 4.26, 40.59], [1.29, 4.27, 38.71], [1.31, 1.71, 38.35], [-0.5, 1.36, 37.21], [-0.65, 4.94, 37.14], [-0.98, 3.13, 35.99], [0.18, 6.88, 35.64], [0.18, 3.16, 33.73], [2.75, 3.14, 33.37], [-0.65, 1.21, 32.22], [-0.5, 5.09, 32.16], [1.3, 5.44, 31.01], [-2.44, 4.28, 30.65], [1.31, 4.27, 28.76], [1.26, 1.71, 28.43], [-0.51, 1.39, 27.23], [-0.68, 4.88, 27.26], [-0.8, 3.18, 25.95], [0.34, 6.78, 25.95]], "relaxed_positions_A": [[-1.73, 3.9, 6.91], [-0.1, 1.75, 7.73], [-0.02, 7.44, 9.04], [1.84, 1.85, 9.04], [-1.91, 3.67, 10.33], [0.05, 1.94, 11.2], [-1.86, 3.73, 13.08], [0.0, 1.86, 13.93], [0.0, 0.0, 15.23], [1.86, 1.86, 15.23], [-1.86, 3.73, 16.53], [0.0, 1.86, 17.38], [-1.73, 3.71, 19.27], [0.02, 1.95, 20.12], [0.01, 7.45, 21.36], [-1.83, 5.62, 21.42], [-1.91, 3.77, 22.71], [0.06, 1.47, 23.53], [2.0, 3.9, 6.91], [-0.1, 5.47, 7.73], [-0.02, 3.71, 9.04], [1.84, 5.58, 9.04], [1.82, 3.67, 10.33], [0.05, 5.67, 11.2], [1.86, 3.73, 13.08], [0.0, 5.59, 13.93], [0.0, 3.73, 15.23], [1.86, 5.59, 15.23], [1.86, 3.73, 16.53], [0.0, 5.59, 17.38], [1.76, 3.72, 19.25], [0.03, 5.56, 20.11], [0.03, 3.76, 21.43], [1.88, 5.61, 21.43], [1.96, 3.76, 22.7], [-0.01, 5.96, 23.64], [0.36, 3.05, 43.2], [2.89, 3.11, 43.45], [-0.72, 1.09, 42.11], [-0.58, 5.12, 42.07], [1.24, 5.41, 40.91], [-2.48, 4.23, 40.55], [1.24, 4.24, 38.67], [1.26, 1.68, 38.31], [-0.55, 1.33, 37.17], [-0.7, 4.91, 37.1], [-1.02, 3.1, 35.95], [0.13, 6.85, 35.6], [0.13, 3.12, 33.69], [2.71, 3.11, 33.33], [-0.7, 1.18, 32.18], [-0.55, 5.06, 32.12], [1.26, 5.41, 30.97], [-2.49, 4.25, 30.61], [1.25, 4.25, 28.71], [1.21, 1.68, 28.36], [-0.57, 1.4, 27.15], [-0.72, 4.89, 27.19], [-0.82, 3.19, 25.85], [0.32, 6.79, 25.92]], "largest_force_eV_per_A": 0.159}, "notes_on_the_results": {"warnings": ["The comparison with measurements had no search of the whole zone, and took every spin–orbit shift from r²SCAN, so it doesn't test how the edges of BiOF are found here."]}, "run_times": ["structure search with the learned potential PET-MAD and D3 (60 atoms): 153 s on 16 vCPUs (AMD EPYC).", "r²SCAN+rVV10 potentials and edges of a bulk crystal in our DFT code, 2 runs (6 to 12 atoms): 4 to 7 s each on 16 vCPUs (AMD EPYC).", "HSE06 band edges of a bulk crystal in our DFT code, 2 runs (6 to 12 atoms): 6 to 13 s each on 16 vCPUs (AMD EPYC).", "r²SCAN+rVV10 relaxation of a slab in our DFT code, 3 runs (24 to 60 atoms): 20 to 516 s each on 16 vCPUs (AMD EPYC, Intel Xeon).", "r²SCAN+rVV10 single point of a slab in our DFT code, 3 runs (24 to 60 atoms): 7 to 34 s each on 16 vCPUs (AMD EPYC).", "HSE06 band edges of BiOF, at listed points and over the zone, in our DFT code (6 atoms): 12 s on 16 vCPUs (AMD EPYC).", "HSE06 band edges of BiOF over the zone, without and with spin–orbit coupling, each started from r²SCAN, in our DFT code (6 atoms): 38 s on 16 vCPUs (Intel Xeon).", "HSE06 band edges of CdP₂, at listed points and over the zone, in our DFT code (12 atoms): 26 s on 16 vCPUs (AMD EPYC)."]}